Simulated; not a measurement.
{"series": "Local modes of v_In–H_i in In₀.₅Ga₀.₅As, with In and Ga in alternate (001) planes (the real alloy is mostly random), by charge", "what_changes": "the charge", "about": "These values are gathered from the members' own records, and the series may have further members that aren't given here. A pair of members is compared in the methods that have both. The methods disagree on it if two put it in opposite orders, each by more than any stated margin, and it's otherwise too close to tell if one is within that margin. Signs are counted likewise. A percentage is null where the mean size is within the margin. Agreement between methods doesn't show that they're right.", "quantities": [{"quantity": "the harmonic wavenumber of the highest local vibrational mode of the defect's light atoms and their neighbours, in cm⁻¹", "methods_and_checks": ["Plane-wave PAW DFT in VASP, by finite displacements, in cells of 64 to 224 sites. Each method relaxes the defect itself, on one fixed lattice. A mode counts as local only outside the host's phonon bands, so a defect with none may still vibrate faster than one whose mode lies in a gap between them. Another method's value is for the mode that is highest in r²SCAN, though it may not be that method's own highest. It's r²SCAN's value times their ratio, which may be from a smaller cell or fewer k-points. A small v is a vacancy. For modes of H, r²SCAN passed a check against 43 measured lines, mostly stretches, in Si, Ge, III–V and II–VI compounds and oxides. Taking the anharmonic fundamental where one is given, it was 3.3% off on average and 12% at worst, and its changes between defects in one host were 15% off, with the right sign in all 61 that were over 3%. Ten of those stretches have only a harmonic value, which was 5% too high on average. With the same anharmonic shifts, HSE06 was about 4% off (mostly too high), PBEsol 6% (mostly too low) and RPBE 3%."], "members": [{"member": "-2", "note": "In r²SCAN it lies 706% above the host's phonon bands. The light atom with the largest share is H (99%), which is nearest to As at 1.51 Å.", "r²SCAN": 2154.0, "HSE06": 2158.0, "PBEsol": 1992.0, "RPBE": 2061.0}, {"member": "-1", "note": "In r²SCAN it lies 711% above the host's phonon bands. The light atom with the largest share is H (99%), which is nearest to As at 1.51 Å. A small gap between its levels may soften it.", "r²SCAN": 2168.0, "HSE06": 2187.0, "PBEsol": 1968.0, "RPBE": 2056.0}], "agreement": {"margin": 10.0, "all methods": {"on_each_member's_sign": {"agree": 2, "disagree": 0}, "on_each_pair's_order": {"agree": 0, "disagree": 1}}, "HSE06 against r²SCAN": {"on_each_member's_sign": {"agree": 2, "disagree": 0}, "on_each_pair's_order": {"agree": 1, "disagree": 0}, "mean_difference": 11.5, "mean_absolute_difference_as_percent_of_the_mean_size": 0.5, "mean_absolute_difference_in_changes_between_members_as_percent_of_their_mean_size": 107.1}, "PBEsol against r²SCAN": {"on_each_member's_sign": {"agree": 2, "disagree": 0}, "on_each_pair's_order": {"agree": 0, "disagree": 1}, "mean_difference": -181.0, "mean_absolute_difference_as_percent_of_the_mean_size": 8.4, "mean_absolute_difference_in_changes_between_members_as_percent_of_their_mean_size": 271.4}, "RPBE against r²SCAN": {"on_each_member's_sign": {"agree": 2, "disagree": 0}, "on_each_pair's_order": {"agree": 0, "disagree": 0, "too_close_to_tell": 1}, "mean_difference": -102.0, "mean_absolute_difference_as_percent_of_the_mean_size": 4.7, "mean_absolute_difference_in_changes_between_members_as_percent_of_their_mean_size": 135.7}}}]}